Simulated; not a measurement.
{"film": "amorphous In–Ga oxide (In:Ga = 2:1)", "defect": "one added O", "series": "Added O atoms in amorphous In–Ga oxide (In:Ga = 2:1), from site to site", "method": "Plane-wave PAW DFT in our DFT code, at the one k-point (¼, ¼, ¼) and at the film's own fixed lattice. r²SCAN found the structures, with the middle of a smooth cutoff at 330 eV in the searches and then at 540 eV. HSE06, DD-PBE0 and HISS are single points at those structures, at 510 eV. DD-PBE0 has 1/ε∞ = 0.259 of exact exchange, by the film's calculated ε∞, and HISS is a double range-separated hybrid. An even number of electrons was relaxed without spin, and then tested for a lower magnetic state in r²SCAN, but in the hybrids only at a peroxide's saddles with a narrow gap. \"HSE06, relaxed\" is no single point, but has each structure converged again in HSE06. At each charge DFT relaxed starting structures about the site. Where a first round of those gave a form of the wanted sort, with an even number of electrons, a learned potential proposed more. The lowest form of that sort was taken, which needn't be the lowest in the cell. Where hops were searched, it then settled, step by step, into any lower minimum that it reaches with its charge kept, either over less than 0.2 eV or, if that minimum is no hop away, by a way no higher than its lowest hop. The film wasn't annealed about it. At −2 the added O is an oxide ion like the rest, and is taken to be the one that is left over when all O are matched to the perfect film's sites by the least movement. At 0 two O are bonded, as a peroxide. The first starts lay within about 3.5 Å of the chosen O, and were followed wherever they relaxed to. The charge −1, which has one hole within 4.2 Å of the added O, was searched from their forms. A single hole counts as trapped if two atoms have at least 0.45 of its spin in r²SCAN, by Hirshfeld's moments. r²SCAN tends to spread a hole, and to distort the film too little about it. It may find none where a hybrid would, and the hybrids' single points may bind one too weakly. That, or a missed form, would make the correlation energy U too low. So a hole was also relaxed in HSE06 directly, with the metals pushed back from one O near the defect, and the spin set there. It began from r²SCAN's lowest minimum, or from the form with no hole, and r²SCAN's starts may include its result. In \"HSE06, relaxed\", levels and comparisons between sites take the lower of the two forms, unless that hole went over 4.2 Å away. Where it's over 0.1 eV the lower, those comparisons leave out the other methods' values that involve this charge, as a film's means always do. They leave out those values in every method where HSE06's hole didn't stay at the defect, and r²SCAN's lies over 0.2 eV above one that spread or went elsewhere. A hop moves the defect by over 1.5 Å, or changes which anions are bonded to each other. It keeps its charge all the way, and in r²SCAN has a barrier back of at least 0.15 eV. Ways on which the charge leaves for a band weren't aimed at, and don't count. An oxide ion often moves by pushing on the next, so any O within 3 Å of it may make that move. But where the spare's own place moves no more than 1.5 Å, it's called a rearrangement, and isn't ranked among the ion's hops. A peroxide's paths were searched without spin, so a lower one on which its two holes part would be missed. A hop's barrier is r²SCAN's highest saddle over the start, with no zero-point energy or correction for images. Where it has several, those within 0.1 eV of that one were tested too, and some lower ones, as where its prefactor is large. So was every saddle at which a peroxide's bond is over 1.6 Å long, or shared with a third O, as the hybrids raise those. Its rate adds the waiting time over any of them that lengthens the wait by a quarter or more in some method. An untested one may still be the slowest. A rate is along that one way, and counts no time in any minimum but the start. A hop's end may fall further. A single hop may be undone, so these aren't the activation energies of diffusion. Climbing-image nudged elastic bands (NEBs) ran towards the likeliest neighbouring minima. A saddle was sought at each hump, and any that converged was relaxed down both sides, until saddles, or NEBs with no hump, joined the two ends, or a few rounds had run. The lowest hops found are given, with each sort of end in turn. Rates are from harmonic transition-state theory with quantum modes and no thermal expansion, times Skodje and Truhlar's tunnelling factor for a parabolic barrier. A prefactor is one saddle's rate divided by exp(−barrier/kT), so it includes the zero-point energy, which the barrier leaves out. Every method's rate has r²SCAN's prefactor, in which any other mode within 15 cm⁻¹ of zero counts as 15. The modes are the whole cell's, at the lower cutoff. Structures and charges are r²SCAN's. A way that was still unjoined after a few rounds of NEBs was dropped, unless those put it under every joined hop, in which case more were run. In, Ga and Zn count as bonded to O, F or N within 2.65, 2.35 and 2.5 Å, and to Cl within 0.35 more. Two anions are bonded within 2.1 Å, or 2.3 with Cl. A metal's count of O leaves out an added O₂. Its bond to O is broken or made if it passes that length by 0.15 Å on both sides.", "film's_making": "The film is modelled by 8 cubic, periodic and stoichiometric cells of 180 atoms, with no surface and no hydrogen of their own. A learned potential cooled each from a melt, at 10 K/ps from 1,900 to 700 K, at no pressure. r²SCAN relaxed the cells to zero pressure, though a cube keeps a shear stress of about 1 GPa, and aged them: it put a vacancy (neutral, and +2) or a proton at each O, or a hydride beside each metal atom, relaxed, undid that and relaxed again, and kept any form that was over 0.04 eV lower with no O–O or metal–metal bond. A wider search can still find lower ones. A sputtered or ALD film isn't made so, and its structure may differ.", "known_errors": "At 14 sites of seven such defects in two compositions, r²SCAN's search was repeated with about twice the starts and paths. Two, of F and Cl in an O's place, found lower starts and hadn't ended. Of the others' 14 lowest barriers, eight stayed within 0.05 eV, and six fell, by 3 to 23%, so a lower hop is often missed. Converged again in cells four times as large, in r²SCAN at the lower cutoff, 13 barriers moved by 0.06 eV (root mean square; 4% of their mean), and one of them by about 20%. Another, which moves 26 atoms, didn't converge there. At the same structures, 94 r²SCAN barriers, none of them O₂'s, differed in VASP by 0.05 eV (root mean square; 4% of their mean), and the oxide ion's by 9%. Against the RPA at the same structures, 131 barriers of F, Cl, N₂ and the oxide ion differed by 8% in r²SCAN, 4% in HSE06, 5% in DD-PBE0 and 14% in HISS (root mean squares, over their mean of 1.3 eV). But 31 of a peroxide were on average 5% under the RPA's in r²SCAN, and 28% over it in HSE06, 33% in DD-PBE0 and 55% in HISS. These defects' prefactors weren't tested, and nor was the harmonic approximation.", "lab_check": "We know of no measured barrier or rate that is surely this defect's, so these values are unchecked.", "cell": {"atoms": "In48 Ga24 O108", "side_Å": 13.19, "film's_density_g/cm³": 6.44}, "site": "cell 4, site 85, an O that was chosen at random, apart from its cell's others", "charges": [{"charge": "−2", "start": {"it_is": "an oxide ion", "its_anions": [{"atom": "O", "its_metals_(and_how_many_O_each_has)": "Ga at 1.85 Å (5 O), In at 2.10 Å (6 O), In at 2.14 Å (6 O)", "Bader_charge_e": -1.31}]}, "other_charges'_lowest_forms,_with_electrons_at_the_conduction_edge": {"0": {"away_Å": 7.7, "over_this_start,_with_that_move_but_no_barrier_eV": {"r²SCAN": 2.14, "HSE06": 2.62, "DD-PBE0": 3.31, "HISS": 3.77, "HSE06, relaxed": 2.7}}, "−1": {"away_Å": 2.5, "over_this_start,_with_that_move_but_no_barrier_eV": {"r²SCAN": 1.13, "HSE06": 1.53, "DD-PBE0": 1.88, "HISS": 2.16, "HSE06, relaxed": 1.58}}}, "search": "43 relaxations at neighbouring places, 25 NEBs and 27 saddles, some of which may be the same", "hops": [{"hop": "the spare oxide ion moves on", "the_spare's_place_moves,_whichever_O_takes_it,_by_Å": 4.0, "saddles_on_the_way": 1, "film's_change": {"furthest_move": "O by 1.57 Å", "move_over_0.5_Å": "9 O", "bonds_broken": "3 In–O and 3 Ga–O", "bonds_made": "4 In–O and 1 Ga–O"}, "saddle": {"its_unstable_mode_moves_most": "O", "moving_O's_metals": "In at 2.10 Å (5 O), In at 2.17 Å (7 O)", "atoms_within_3.5_Å_of_the_moving_O_xyz": "O 0.00 0.00 0.00; In 0.15 1.34 1.62; In 0.47 -2.09 -0.39; Ga -2.03 -0.13 -1.21; Ga 2.16 0.81 -0.86; O -0.74 -1.28 -2.01; O 0.92 1.28 -2.26; O -1.54 0.27 2.31; O 2.26 -0.88 -1.67; O 0.21 2.93 0.21; O 2.75 0.71 0.87; O -1.41 -2.79 0.98; O 1.26 -2.62 1.51; O -2.18 1.58 -1.90; O 1.13 0.21 3.18; In -0.43 2.87 -1.78; In 0.86 -0.58 -3.34", "imaginary_wavenumber_cm⁻¹": 181}, "end": {"it_is": "an oxide ion", "its_anions": [{"atom": "O", "its_metals_(and_how_many_O_each_has)": "Ga at 1.90 Å (5 O), In at 2.14 Å (6 O), In at 2.20 Å (7 O)", "Bader_charge_e": -1.3}]}, "end_over_the_start_eV": {"r²SCAN": 0.92, "HSE06": 1.14, "DD-PBE0": 1.15, "HISS": 1.36, "HSE06, relaxed": 1.07}, "barrier_eV": {"r²SCAN": 1.25, "HSE06": 1.55, "DD-PBE0": 1.57, "HISS": 1.89, "HSE06, relaxed": 1.51}, "barrier's_range_across_methods": {"eV": 0.64, "percent_of_their_mean": 41}, "zero-point_change_eV": -0.1, "rates": {"100 °C": {"prefactor_THz": 530.0, "log10_of_the_rate_per_second": {"r²SCAN": -2.1, "HSE06": -6.3, "DD-PBE0": -6.4, "HISS": -10.8, "HSE06, relaxed": -5.7}, "range_in_decades": 8.7}, "250 °C": {"prefactor_THz": 360.0, "log10_of_the_rate_per_second": {"r²SCAN": 2.5, "HSE06": -0.4, "DD-PBE0": -0.5, "HISS": -3.6, "HSE06, relaxed": 0.0}, "range_in_decades": 6.2}, "400 °C": {"prefactor_THz": 300.0, "log10_of_the_rate_per_second": {"r²SCAN": 5.1, "HSE06": 2.8, "DD-PBE0": 2.7, "HISS": 0.3, "HSE06, relaxed": 3.2}, "range_in_decades": 4.8}}}, {"hop": "the spare oxide ion moves on", "the_spare's_place_moves,_whichever_O_takes_it,_by_Å": 4.52, "saddles_on_the_way": 2, "film's_change": {"furthest_move": "O by 2.24 Å", "move_over_0.5_Å": "9 O, 1 Ga and 1 In", "bonds_broken": "3 In–O and 5 Ga–O", "bonds_made": "7 In–O and 2 Ga–O"}, "saddle": {"its_unstable_mode_moves_most": "O", "moving_O's_metals": "In at 2.08 Å (6 O), In at 2.12 Å (6 O)", "atoms_within_3.5_Å_of_the_moving_O_xyz": "O 0.00 0.00 0.00; In 0.50 0.89 -1.82; In 1.23 -0.70 1.58; Ga -0.16 2.25 0.87; Ga -1.25 -1.81 -1.16; O -1.41 -0.30 -2.26; O -0.70 1.24 2.33; O -1.29 2.36 -0.61; O -0.45 -1.76 2.26; O 2.86 0.24 0.60; O 1.91 -0.66 -2.16; In -2.04 -0.33 2.34; O 0.21 -2.97 -1.50; O 2.39 -2.28 0.55; In -2.85 1.13 -1.38; O -3.32 0.30 0.74; Ga 3.20 -0.99 -0.77; O 1.60 2.95 0.84", "imaginary_wavenumber_cm⁻¹": 200}, "end": {"it_is": "an oxide ion", "its_anions": [{"atom": "O", "its_metals_(and_how_many_O_each_has)": "Ga at 1.87 Å (5 O), In at 2.13 Å (5 O), In at 2.25 Å (6 O)", "Bader_charge_e": -1.31}]}, "end_over_the_start_eV": {"r²SCAN": 0.84, "HSE06": 1.1, "DD-PBE0": 1.11, "HISS": 1.33, "HSE06, relaxed": 1.1}, "barrier_eV": {"r²SCAN": 1.41, "HSE06": 1.64, "DD-PBE0": 1.65, "HISS": 1.88, "HSE06, relaxed": 1.64}, "barrier's_range_across_methods": {"eV": 0.48, "percent_of_their_mean": 29}, "zero-point_change_eV": -0.07, "rates": {"100 °C": {"prefactor_THz": 82.0, "log10_of_the_rate_per_second": {"r²SCAN": -5.1, "HSE06": -8.3, "DD-PBE0": -8.4, "HISS": -11.5, "HSE06, relaxed": -8.2}, "range_in_decades": 6.4}, "250 °C": {"prefactor_THz": 63.0, "log10_of_the_rate_per_second": {"r²SCAN": 0.2, "HSE06": -2.0, "DD-PBE0": -2.1, "HISS": -4.4, "HSE06, relaxed": -2.0}, "range_in_decades": 4.6}, "400 °C": {"prefactor_THz": 56.0, "log10_of_the_rate_per_second": {"r²SCAN": 3.2, "HSE06": 1.5, "DD-PBE0": 1.4, "HISS": -0.4, "HSE06, relaxed": 1.5}, "range_in_decades": 3.6}}}], "barriers_of_the_other_hops_that_were_found,_in_r²SCAN_at_the_lower_cutoff_eV": [1.74, 1.86, 1.99, 2.25], "notes": ["While its hops were searched, it settled 0.14 eV under the first search's lowest form, in r²SCAN, and they start from there.", "In r²SCAN and HSE06, another charge's lowest form lies under the top of every hop that was found, so it may sooner change its charge. Doing so in place may take more."]}, {"charge": "0", "start": {"it_is": "a peroxide ion", "bonds": ["O–O at 1.501 Å"], "its_anions": [{"atom": "O", "its_metals_(and_how_many_O_each_has)": "Ga at 2.14 Å (5 O), In at 2.24 Å (7 O), In at 2.44 Å (6 O)", "Bader_charge_e": -0.7}, {"atom": "O", "its_metals_(and_how_many_O_each_has)": "Ga at 2.05 Å (5 O), In at 2.23 Å (6 O), In at 2.40 Å (6 O), In at 2.63 Å (7 O)", "Bader_charge_e": -0.78}]}, "other_charges'_lowest_forms,_with_electrons_at_the_conduction_edge": {"−1": {"away_Å": 7.9, "over_this_start,_with_that_move_but_no_barrier_eV": {"r²SCAN": -1.01, "HSE06": -1.09, "DD-PBE0": -1.43, "HISS": -1.61, "HSE06, relaxed": -1.13}}, "−2": {"away_Å": 7.7, "over_this_start,_with_that_move_but_no_barrier_eV": {"r²SCAN": -2.14, "HSE06": -2.62, "DD-PBE0": -3.31, "HISS": -3.77, "HSE06, relaxed": -2.7}}}, "search": "36 relaxations at neighbouring places, 18 NEBs and 24 saddles, some of which may be the same", "hops": [{"hop": "the O–O bond passes to another pair of O", "saddles_on_the_way": 1, "film's_change": {"furthest_move": "O by 1.11 Å", "move_over_0.5_Å": "1 O", "bonds_broken": "1 In–O and 1 Ga–O"}, "saddle": {"its_unstable_mode_moves_most": "O", "bonds": ["O–O at 1.909 Å", "O–O at 1.933 Å"], "its_anions": [{"atom": "O", "its_metals_(and_how_many_O_each_has)": "Ga at 2.06 Å (5 O), In at 2.15 Å (7 O)", "Bader_charge_e": -0.68}, {"atom": "O", "its_metals_(and_how_many_O_each_has)": "Ga at 1.96 Å (5 O), In at 2.12 Å (5 O), In at 2.62 Å (7 O)", "Bader_charge_e": -1.05}, {"atom": "O", "its_metals_(and_how_many_O_each_has)": "Ga at 2.04 Å (5 O), In at 2.10 Å (5 O), In at 2.44 Å (6 O), In at 2.48 Å (7 O)", "Bader_charge_e": -1.07}], "moving_O's_metals": "Ga at 2.06 Å (5 O), In at 2.15 Å (7 O)", "atoms_within_3.5_Å_of_the_moving_O_xyz": "O 0.00 0.00 0.00; O 1.26 1.30 0.60; O -1.13 -1.54 0.31; Ga 0.92 -0.39 -1.81; In -0.49 0.06 2.10; O 1.14 -1.27 1.93; Ga 2.42 -0.24 0.88; O 2.46 -0.85 -0.85; O 0.63 1.41 -2.34; O -0.48 -1.45 -2.39; O -2.33 1.30 -1.12; In -2.83 -0.62 -0.51; O -1.87 1.53 1.71; Ga 0.21 -2.79 1.21; Ga -1.73 2.69 0.23; In 1.64 2.70 -0.94", "imaginary_wavenumber_cm⁻¹": 379}, "end": {"it_is": "a peroxide ion", "bonds": ["O–O at 1.478 Å"], "its_anions": [{"atom": "O", "its_metals_(and_how_many_O_each_has)": "Ga at 2.14 Å (5 O), In at 2.21 Å (6 O)", "Bader_charge_e": -0.69}, {"atom": "O", "its_metals_(and_how_many_O_each_has)": "Ga at 2.00 Å (5 O), In at 2.16 Å (5 O)", "Bader_charge_e": -0.76}]}, "end_over_the_start_eV": {"r²SCAN": 0.14, "HSE06": 0.18, "DD-PBE0": 0.19, "HISS": 0.25}, "barrier_eV": {"r²SCAN": 0.92, "HSE06": 1.3, "DD-PBE0": 1.33, "HISS": 1.62, "HSE06, relaxed": 1.31}, "barrier's_range_across_methods": {"eV": 0.71, "percent_of_their_mean": 55}, "zero-point_change_eV": -0.04, "rates": {"100 °C": {"prefactor_THz": 10.0, "log10_of_the_rate_per_second": {"r²SCAN": 0.7, "HSE06": -4.5, "DD-PBE0": -4.9, "HISS": -8.9, "HSE06, relaxed": -4.7}, "range_in_decades": 9.6}, "250 °C": {"prefactor_THz": 8.4, "log10_of_the_rate_per_second": {"r²SCAN": 4.1, "HSE06": 0.4, "DD-PBE0": 0.1, "HISS": -2.7, "HSE06, relaxed": 0.3}, "range_in_decades": 6.8}, "400 °C": {"prefactor_THz": 7.7, "log10_of_the_rate_per_second": {"r²SCAN": 6.0, "HSE06": 3.2, "DD-PBE0": 3.0, "HISS": 0.7, "HSE06, relaxed": 3.1}, "range_in_decades": 5.3}}, "notes": ["At the end, relaxing in HSE06 led to another structure, with a move of 0.7 Å, so that has no value."]}], "barriers_of_the_other_hops_that_were_found,_in_r²SCAN_at_the_lower_cutoff_eV": [1.35, 1.37, 1.41, 1.45, 1.82, 1.92, 2.23], "notes": ["r²SCAN's search also met a minimum 0.41 eV under the start, with the defect 3.3 Å away and 1 of the atoms moved by over 0.5 Å.", "In r²SCAN, HSE06, DD-PBE0, HISS and relaxed HSE06, another charge's lowest form lies under the top of every hop that was found, so it may sooner change its charge in a film that has free electrons. Doing so in place may take more."]}], "note_on_the_runs": "A run of rough relaxations has up to four, with the time of all and the steps of the longest.", "run_times": ["rough r²SCAN relaxations of a search, in our DFT code, 21 runs (181 atoms): 474 to 1,779 s each on 4 vCPUs (AMD EPYC, Intel Xeon).", "rough r²SCAN bands, with their saddles and descents, in our DFT code, 43 runs (181 atoms): 184 to 8,350 s each on 4 vCPUs (AMD EPYC, Intel Xeon).", "r²SCAN saddle search and single point, in our DFT code, 3 runs (181 atoms): 224 to 766 s each on 8 vCPUs (AMD EPYC, Intel Xeon).", "single points in HSE06, DD-PBE0, HISS, with the search for lower states, in our DFT code, 6 runs (181 atoms): 39 to 43 s each on one H100.", "HSE06 saddle search and single point, in our DFT code, 3 runs (181 atoms): 32 to 44 s each on one H100.", "r²SCAN relaxation and single point, in our DFT code, 3 runs (181 atoms): 444 to 747 s each on 8 vCPUs (Intel Xeon).", "HSE06 relaxation and single point, in our DFT code, 3 runs (181 atoms): 23 to 26 s each on one H100.", "the whole cell's rough r²SCAN force constants, by finite differences, in our DFT code, 5 runs (181 atoms): 215 to 235 s each on one H100."]}